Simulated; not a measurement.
{"material": "I4/mmm Th₂N₂Te(101) on Amm2 La₄O₄Se₃(100)", "family": "junctions of semiconductors and insulators", "design": {"substrate": "La4O4Se3", "film": "Th2N2Te", "fit": 1}, "method": "One abrupt interface between two stoichiometric slabs in vacuum, at 0 K, with the film strained to the substrate. Indices are on the axes of each space group's standard setting. Each crystal was relaxed beforehand in r²SCAN+rVV10 in VASP. The learned potential PET-MAD ranked its faces and endings, and with D3 chose the arrangement, and but for magnetic metals and some other magnets set the film's thinning and inner displacements and each slab's far face, which DFT holds as they are. r²SCAN+rVV10 in our DFT code (PAW, 480 eV, dipole correction) relaxed up to 6 Å on each side of the interface, and the same atoms of each slab alone, for up to three pairs of endings. The values are those of the pair with the highest work of separation less the cost of its two cuts, which is the potential's less what the bare slabs gain in DFT. Band edges are those of the unstrained bulk crystals in HSE06, plus any spin–orbit shift from r²SCAN in VASP, lined up by the atoms' potentials in each slab's middle, and followed to the interface along any field there.", "check_against_measurements": {"summary": "The valence offsets were compared with published measurements on 103 pairs, whatever face was measured, and the conduction offsets on 40, many of them derived from measured gaps. They were 0.91 and 0.93 eV off (root mean square). Half of the valence offsets were within 0.38 eV, but 19 missed by over 1 eV, and the worst by 3.9 eV. Sorted afterwards, those with a face that is said to be made neutral by a partly filled plane, or with a warning of a field, did no better than predicting no change, and those with a gap of over 6 eV were about 1.2 eV off. The work and the dipole are unchecked. About a fifth of the library was added after this comparison: most of its magnets, ordered alloys and semimetals, every crystal of over 24 atoms, and those with Pr, Nd or a noble gas.", "properties": {"valence offset": {"bar": "missed, with a mean error in a change of 0.92 eV, against a bar of 0.35 and 1.76 for predicting no change", "least_change_taken_as_resolved": "0.95 eV"}, "conduction offset": {"bar": "missed, with a mean error in a change of 0.70 eV, against a bar of 0.35 and 1.42 for predicting no change", "least_change_taken_as_resolved": "0.95 eV"}}}, "known_limit": "Our DFT code often warns that a k-mesh, which is shifted off Γ, lacks the crystal's symmetry. For 107 bulk crystals with that warning, the HSE06 gaps were within 0.1 eV of VASP's. Its effect on the slabs is untested.", "warnings": ["Nothing tests how far the two crystals would react in time, or whether this interface could be grown. Other faces, endings or oxygen contents can give very different values."], "caution": "Some of these results are doubtful; see the notes after them.", "substrate": {"formula": "La4O4Se3", "space_group": "Amm2", "lattice_lengths_A": [8.534, 4.092, 13.157], "face": "(100)", "cells_in_the_ending": 2, "outer_planes_before_relaxing": "LaOSe, La₂O₂ at 2.0 Å", "on_the_relaxed_bare_face": "each element's outermost atom lies at a depth of 0.0 Å for Se, 0.2 Å for O and 0.3 Å for La", "hse06_gap_eV": 2.23, "r2scan_rvv10_gap_without_spin_orbit_coupling_eV": 1.81, "spin_orbit_coupling_included": true, "bare_ionisation_energy_eV": 4.93, "bare_electron_affinity_eV": 2.71}, "film": {"formula": "Th2N2Te", "space_group": "I4/mmm", "lattice_lengths_A": [4.096, 4.096, 13.086], "face": "(101)", "cells_in_the_ending": 1, "outer_planes_before_relaxing": "Th, N at 0.3 Å, Te at 1.3 Å, N at 2.3 Å", "on_the_relaxed_bare_face": "each element's outermost atom lies at a depth of 0.0 Å for Th, 0.1 Å for N and 1.1 Å for Te", "note": "The lattice lengths are the unstrained crystal's, and the bare levels the strained film's.", "hse06_gap_eV": 2.05, "r2scan_rvv10_gap_without_spin_orbit_coupling_eV": 1.98, "spin_orbit_coupling_included": true, "bare_ionisation_energy_eV": 3.04, "bare_electron_affinity_eV": 0.99}, "fit": "2 cells of Th₂N₂Te(101) on 2 of La₄O₄Se₃(100), with [010] along [010], in 53.8 Å² and 116 atoms; the film is strained by −0.1% and −4.0% in the plane and +1.8% along its normal", "values": {"valence_offset_eV": 1.21, "conduction_offset_eV": 1.03, "work_of_separation_J_per_m2": 1.06, "shortest_distance_across_A": 2.4, "interface_dipole_eV": -0.69, "alignment": "staggered (type II), with the lower conduction edge in La₄O₄Se₃ and the higher valence edge in Th₂N₂Te"}, "standard_errors": {}, "definitions": {"valence_offset_eV": "The film's valence edge less the substrate's.", "conduction_offset_eV": "The film's conduction edge less the substrate's.", "work_of_separation_J_per_m2": "The energy to part the interface into two relaxed slabs, with the film still strained.", "shortest_distance_across_A": "The shortest distance between an atom of the substrate and one of the film.", "interface_dipole_eV": "How far joining raises the film's levels against the substrate's, from where a common vacuum level puts them."}, "search": ["the learned potential PET-MAD, with D3's dispersion, relaxed 32 placings, and has a work of separation of 1.13 J/m² for this one", "La₄O₄Se₃(100) is made neutral by a partly filled outer plane, and ends, before relaxing and in 2 cells of its face, in LaOSe, La₂O₂ at 2.0 Å", "Th₂N₂Te ends, before relaxing and in one cell of its face, in Th, N at 0.3 Å, Te at 1.3 Å, N at 2.3 Å"], "other_endings": [], "bonding": "shortest distance across 2.40 Å (N–La, the film's atom first); contacts within 1.17 times their covalent radii and 0.7 Å of both atoms' shortest: N–La 1.9 per nm² at 2.40 Å, Th–O 1.9 per nm² at 2.41 Å, Th–Se 3.7 per nm² at 3.39–3.40 Å", "structure": {"cell_A": [[4.092, 0.0, 0.0], [0.0, 13.157, 0.0], [0.0, 0.0, 60.48]], "symbols": "La Se O La La O O Se Se La O La O Se Se O O La La La O Se La O Se La La O O Se Se La O La O Se Se O O La La La O Se La O Se La La O O Se Se La O La O Se Se O O La La O La Se Th N Te N Th Th N Te N Th Th N Te N Th Th N Te N Th Th N Te N Th Th N Te N Th Th N Te N Th Th N Te N Th Th N Te N Th Th N Te N Th", "substrate_atoms": 66, "positions_from_the_learned_potential_A": [[2.04, 6.56, 7.67], [0.0, 4.23, 7.38], [4.09, 7.72, 7.62], [2.04, 2.47, 9.28], [4.09, 9.02, 9.55], [0.0, 1.4, 9.48], [2.05, 7.85, 9.6], [4.09, 4.76, 10.19], [2.05, 11.38, 10.29], [4.09, 0.33, 11.51], [2.05, 1.6, 11.57], [2.05, 6.71, 11.69], [4.09, 8.06, 11.66], [4.09, 4.71, 12.82], [2.05, 11.29, 12.82], [4.09, 1.18, 13.76], [2.05, 7.76, 13.76], [2.05, 2.44, 13.82], [0.0, 9.02, 13.82], [2.05, 6.58, 15.84], [2.05, 1.14, 15.84], [-0.0, 4.08, 15.84], [-0.0, 13.16, 15.84], [-0.0, 7.72, 15.84], [2.05, 10.66, 15.84], [2.05, 2.44, 17.86], [0.0, 9.02, 17.86], [4.09, 1.18, 17.92], [2.05, 7.76, 17.92], [4.09, 4.71, 18.87], [2.05, 11.29, 18.87], [-0.0, 0.24, 20.11], [2.05, 1.53, 20.11], [2.05, 6.82, 20.11], [4.09, 8.11, 20.11], [4.09, 4.71, 21.35], [2.05, 11.29, 21.35], [4.09, 1.18, 22.3], [2.05, 7.76, 22.3], [2.05, 2.44, 22.36], [0.0, 9.02, 22.36], [2.05, 6.58, 24.38], [2.05, 1.14, 24.38], [-0.0, 4.08, 24.38], [-0.0, 13.16, 24.38], [-0.0, 7.72, 24.38], [2.05, 10.66, 24.38], [2.05, 2.44, 26.4], [0.0, 9.02, 26.4], [4.09, 1.18, 26.46], [2.05, 7.76, 26.46], [4.09, 4.63, 27.25], [2.04, 11.31, 27.33], [4.09, 0.18, 28.6], [2.04, 1.5, 28.61], [2.05, 6.8, 28.65], [0.0, 8.1, 28.58], [4.09, 4.76, 29.94], [2.04, 11.34, 29.85], [4.08, 1.26, 30.8], [2.05, 8.0, 30.61], [2.03, 2.49, 30.7], [0.01, 9.07, 30.71], [2.03, 1.44, 32.88], [4.07, 0.14, 32.95], [2.04, 10.79, 32.85], [2.01, 11.63, 53.1], [4.06, 12.57, 53.0], [2.02, 2.63, 52.05], [2.01, 12.28, 51.03], [4.06, 0.24, 50.8], [4.05, 4.12, 49.28], [4.06, 11.82, 49.03], [2.01, 1.69, 48.05], [4.06, 4.67, 47.06], [4.06, 12.31, 46.74], [4.06, 3.04, 45.39], [2.01, 4.11, 45.06], [2.01, 0.52, 44.07], [4.06, 3.5, 43.08], [2.02, 4.55, 42.76], [4.06, 1.87, 41.41], [2.01, 2.93, 41.08], [2.01, 12.5, 40.09], [4.06, 2.35, 39.12], [2.01, 3.47, 38.84], [4.06, 0.8, 37.34], [2.02, 1.89, 37.07], [2.02, 11.49, 36.4], [4.07, 1.46, 35.01], [2.02, 2.58, 34.93], [4.06, 5.05, 53.1], [2.01, 5.99, 53.0], [4.07, 9.21, 52.05], [4.06, 5.7, 51.03], [2.01, 6.82, 50.8], [2.01, 10.69, 49.28], [2.01, 5.24, 49.03], [4.06, 8.27, 48.05], [2.01, 11.25, 47.06], [2.02, 5.73, 46.74], [2.01, 9.62, 45.39], [4.06, 10.68, 45.06], [4.06, 7.09, 44.07], [2.01, 10.08, 43.08], [4.06, 11.13, 42.76], [2.01, 8.45, 41.41], [4.06, 9.51, 41.08], [4.06, 5.92, 40.09], [2.01, 8.92, 39.13], [4.05, 10.03, 38.84], [2.01, 7.41, 37.25], [4.06, 8.51, 37.08], [4.07, 4.89, 36.2], [2.01, 8.17, 35.13], [4.05, 9.2, 34.92]], "relaxed_positions_A": [[2.04, 6.56, 7.67], [0.0, 4.23, 7.38], [4.09, 7.72, 7.62], [2.04, 2.47, 9.28], [4.09, 9.02, 9.55], [0.0, 1.4, 9.48], [2.05, 7.85, 9.6], [4.09, 4.76, 10.19], [2.05, 11.38, 10.29], [4.09, 0.33, 11.51], [2.05, 1.6, 11.57], [2.05, 6.71, 11.69], [4.09, 8.06, 11.66], [4.09, 4.71, 12.82], [2.05, 11.29, 12.82], [4.09, 1.18, 13.76], [2.05, 7.76, 13.76], [2.05, 2.44, 13.82], [0.0, 9.02, 13.82], [2.05, 6.58, 15.84], [2.05, 1.14, 15.84], [0.0, 4.08, 15.84], [0.0, 13.16, 15.84], [0.0, 7.72, 15.84], [2.05, 10.66, 15.84], [2.05, 2.44, 17.86], [0.0, 9.02, 17.86], [4.09, 1.18, 17.92], [2.05, 7.76, 17.92], [4.09, 4.71, 18.87], [2.05, 11.29, 18.87], [0.0, 0.24, 20.11], [2.05, 1.53, 20.11], [2.05, 6.82, 20.11], [4.09, 8.11, 20.11], [4.09, 4.71, 21.35], [2.05, 11.29, 21.35], [4.09, 1.18, 22.3], [2.05, 7.76, 22.3], [2.05, 2.44, 22.36], [0.0, 9.02, 22.36], [2.05, 6.58, 24.38], [2.05, 1.14, 24.38], [0.0, 4.08, 24.38], [0.0, 13.16, 24.38], [0.0, 7.72, 24.38], [2.05, 10.66, 24.38], [2.05, 2.44, 26.4], [0.0, 9.02, 26.4], [4.09, 1.18, 26.46], [2.05, 7.76, 26.46], [4.09, 4.63, 27.62], [2.05, 11.34, 27.34], [4.09, 0.19, 28.64], [2.05, 1.51, 28.63], [2.05, 6.92, 28.74], [0.0, 8.18, 28.64], [4.1, 4.87, 30.11], [2.05, 11.38, 29.88], [4.1, 1.31, 30.87], [2.05, 8.1, 30.71], [2.05, 2.47, 30.74], [0.0, 9.18, 30.81], [2.05, 1.73, 33.0], [4.1, 0.42, 33.25], [2.06, 11.06, 32.73], [2.06, 12.2, 53.15], [4.11, 13.14, 53.05], [2.07, 3.2, 52.1], [2.06, 12.85, 51.09], [4.11, 0.81, 50.86], [4.1, 4.69, 49.33], [4.11, 12.39, 49.08], [2.06, 2.26, 48.11], [4.1, 5.24, 47.12], [4.11, 12.88, 46.79], [4.1, 3.61, 45.45], [2.06, 4.68, 45.12], [2.06, 1.09, 44.13], [4.1, 4.07, 43.14], [2.06, 5.13, 42.82], [4.1, 2.44, 41.47], [2.06, 3.5, 41.14], [2.06, 13.07, 40.15], [4.1, 2.92, 39.16], [2.06, 4.04, 38.88], [4.1, 1.31, 37.46], [2.06, 2.4, 37.16], [2.06, 12.05, 36.24], [4.1, 1.94, 35.11], [2.06, 3.05, 35.02], [4.11, 5.63, 53.15], [2.06, 6.56, 53.05], [4.11, 9.78, 52.1], [4.11, 6.27, 51.09], [2.06, 7.39, 50.86], [2.05, 11.27, 49.33], [2.06, 5.81, 49.08], [4.11, 8.84, 48.11], [2.06, 11.82, 47.12], [2.06, 6.3, 46.79], [2.06, 10.19, 45.45], [4.11, 11.26, 45.12], [4.11, 7.67, 44.13], [2.06, 10.65, 43.14], [4.11, 11.7, 42.82], [2.06, 9.02, 41.47], [4.11, 10.08, 41.14], [4.11, 6.49, 40.15], [2.06, 9.5, 39.17], [4.1, 10.59, 38.88], [2.06, 7.89, 37.39], [4.1, 9.01, 37.18], [4.1, 5.4, 36.18], [2.06, 8.64, 35.23], [4.1, 9.61, 35.01]], "largest_force_eV_per_A": 0.072}, "notes_on_the_results": {"warnings": ["La₄O₄Se₃'s bare levels, and so the dipole, are those of its partly filled plane, and may be far from a real surface's. So may the line-up, where the crystals hardly bond."]}, "run_times": ["structure search with the learned potential PET-MAD and D3 (116 atoms): 190 s on 16 vCPUs (Intel Xeon).", "r²SCAN+rVV10 potentials and edges of a bulk crystal in our DFT code, 2 runs (5 to 11 atoms): 4 to 9 s each on 16 vCPUs (AMD EPYC).", "HSE06 band edges of a bulk crystal in our DFT code, 2 runs (5 to 11 atoms): 9 to 18 s each on 16 vCPUs (AMD EPYC).", "r²SCAN+rVV10 relaxation of a slab in our DFT code, 3 runs (50 to 116 atoms): 62 to 1,123 s each on 16 vCPUs (AMD EPYC).", "r²SCAN+rVV10 single point of a slab in our DFT code, 3 runs (50 to 116 atoms): 34 to 195 s each on 16 vCPUs (AMD EPYC, Intel Xeon)."]}